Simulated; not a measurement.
{"material": "amorphous Sb₁₃As₁₁Se₅₇.₈Te₁₈.₂", "family": "chalcogenide glasses", "design": {"Ge": 0, "As": 11, "Sb": 13, "Si": 0, "Ga": 0, "chalcogens": {"Se": 76, "Te": 24}}, "nominal_atomic_percent": {"Sb": 13, "As": 11, "Se": 57.76, "Te": 18.24}, "method": "One small cell of this glass. Two learned potentials were used, both NEPs fitted to r²SCAN-D3. The second is the first, fitted further with 1,739 structures of Sb with S, Se or Te. The second quenched this cell from the melt, at the density of its own larger glasses. The first's quench, which is also among the runs, only gave the glass's own record its density. r²SCAN-D3 in the DFT code relaxed the atoms without spin, with the volume held, and HSE06 was run on the result. A gap lies between a cell's highest filled and lowest empty levels at Γ. The gap without tail states leaves about four orbitals per hundred atoms out of each band. The formation energy is from the elements' crystals, with no correction. The quench is many orders of magnitude faster than any real melt's, and the glass has no hydrogen or pores, so a deposited film may be denser or lighter. This composition may crystallise or unmix when it is really melted. The potentials' structures are approximate, which can leave the gaps a little too narrow, and the second's haven't been compared with measurements. No glass with Sb and without Ge was compared with measurements.", "check_against_measurements": "None of these values has been checked against measurements.", "atoms_in_the_cell": {"As": 9, "Sb": 11, "Se": 47, "Te": 15}, "shows_crystalline_order": false, "formation_energy_ev_per_atom": -0.028, "r2scan_gap_ev": null, "r2scan_gap_without_tail_states_ev": 1.284, "hse06_gap_ev": null, "hse06_gap_without_tail_states_ev": 1.71, "relaxation": {"converged": true, "largest_force_left_ev_per_angstrom": 0.044}, "structure_from_the_learned_potential": {"cubic_cell_side_angstrom": 13.713, "positions_angstrom": {"As": [[3.282, 10.013, 3.82], [11.962, 10.175, 5.52], [11.972, 0.525, 9.436], [4.567, 7.689, 5.963], [11.021, 6.686, 1.204], [1.756, 1.62, 4.99], [6.22, 2.372, 12.883], [4.139, 7.033, 9.277], [2.763, 2.497, 12.57]], "Sb": [[5.986, 11.02, 11.459], [12.54, 10.749, 10.382], [8.478, 3.107, 3.289], [5.331, 0.151, 5.872], [1.009, 12.924, 1.395], [11.573, 4.187, 8.44], [5.003, 10.832, 7.815], [0.529, 3.39, 2.029], [5.491, 4.728, 2.322], [2.734, 4.758, 6.6], [4.678, 1.138, 9.804]], "Se": [[4.47, 11.553, 2.319], [2.378, 5.435, 9.105], [4.577, 2.162, 7.376], [12.899, 13.131, 11.335], [11.191, 8.308, 13.123], [7.029, 9.414, 9.664], [12.036, 6.311, 10.123], [11.238, 4.803, 13.424], [12.648, 2.686, 10.256], [2.209, 1.537, 10.458], [2.808, 3.327, 3.683], [11.145, 9.978, 3.247], [5.595, 7.353, 2.775], [9.207, 9.527, 13.52], [3.357, 8.016, 2.43], [9.46, 7.812, 7.676], [7.028, 1.057, 2.365], [6.066, 9.503, 5.706], [5.671, 6.254, 7.573], [10.518, 13.704, 3.287], [0.62, 11.068, 8.489], [11.4, 1.961, 6.564], [3.062, 8.619, 7.694], [7.903, 4.742, 1.343], [0.777, 3.033, 6.738], [0.818, 1.544, 0.006], [0.08, 11.628, 4.865], [0.954, 10.274, 3.096], [2.242, 11.66, 13.142], [9.519, 11.324, 12.086], [13.306, 6.878, 1.93], [10.468, 11.877, 6.408], [7.741, 0.682, 11.944], [5.379, 3.437, 10.886], [3.83, 11.523, 10.141], [6.39, 3.955, 4.618], [0.889, 4.583, 12.362], [6.812, 12.754, 7.706], [11.525, 3.22, 1.403], [13.507, 1.417, 3.584], [9.151, 4.111, 9.514], [1.568, 8.238, 11.217], [4.78, 9.196, 12.905], [3.35, 12.278, 6.373], [3.207, 13.47, 2.713], [4.495, 0.735, 13.204], [9.103, 1.867, 6.358]], "Te": [[12.96, 5.576, 4.114], [8.115, 12.899, 3.661], [1.029, 6.954, 5.67], [7.618, 7.107, 10.653], [0.646, 9.68, 13.149], [2.519, 6.407, 12.741], [10.47, 12.843, 0.8], [8.515, 1.729, 8.913], [9.382, 6.845, 5.292], [11.963, 7.882, 8.178], [6.322, 7.192, 13.067], [9.9, 1.45, 13.133], [10.108, 11.58, 8.941], [0.139, 13.441, 7.702], [8.821, 9.083, 3.787]]}}, "structure_relaxed_by_dft": {"cubic_cell_side_angstrom": 13.713, "positions_angstrom": {"As": [[3.773, 10.156, 3.872], [11.952, 10.326, 5.444], [12.126, 0.703, 9.14], [4.229, 7.502, 5.816], [10.731, 6.653, 1.293], [1.68, 1.466, 5.086], [6.29, 1.699, 13.083], [4.274, 7.112, 9.192], [2.693, 2.586, 12.766]], "Sb": [[6.126, 11.0, 11.519], [12.368, 10.88, 10.192], [8.318, 2.974, 2.693], [5.29, 0.385, 5.986], [1.101, 12.651, 1.636], [11.067, 4.234, 8.638], [5.099, 10.788, 7.848], [0.668, 3.319, 2.054], [5.258, 4.765, 2.024], [3.248, 4.254, 6.787], [4.529, 0.829, 10.225]], "Se": [[4.871, 11.552, 2.269], [2.939, 5.112, 9.253], [4.91, 2.43, 7.643], [12.539, 13.251, 11.198], [10.595, 7.991, 13.006], [7.479, 9.408, 9.803], [11.912, 6.414, 9.819], [11.304, 4.836, 13.554], [12.656, 2.829, 10.129], [2.111, 1.635, 10.624], [3.06, 2.851, 3.766], [11.059, 10.302, 3.198], [5.654, 7.312, 2.488], [9.058, 9.694, 13.539], [3.426, 8.132, 2.509], [9.571, 7.069, 7.048], [7.017, 0.752, 2.107], [5.681, 9.338, 5.146], [5.836, 6.559, 7.427], [10.428, 0.582, 3.91], [0.481, 11.173, 8.408], [10.591, 2.327, 5.753], [2.938, 8.615, 7.509], [7.511, 4.489, 0.721], [0.978, 2.97, 6.906], [0.771, 1.532, 0.115], [0.492, 11.03, 4.959], [0.785, 10.201, 2.764], [2.018, 11.548, 13.178], [10.356, 11.521, 12.768], [12.956, 7.016, 2.197], [11.008, 12.309, 6.455], [8.155, 0.522, 12.013], [5.53, 3.105, 11.295], [3.939, 11.384, 10.173], [6.435, 4.074, 4.195], [1.278, 4.59, 12.836], [6.901, 12.811, 7.57], [11.649, 3.386, 1.666], [13.406, 1.487, 3.709], [8.876, 3.979, 9.994], [1.243, 8.14, 11.387], [4.851, 9.166, 12.876], [3.454, 12.315, 6.495], [3.451, 13.392, 2.636], [4.686, 13.646, 12.765], [8.43, 2.567, 6.568]], "Te": [[12.656, 5.407, 4.162], [8.131, 13.323, 4.133], [0.24, 6.934, 6.043], [7.168, 6.968, 10.44], [0.262, 9.657, 13.16], [2.892, 6.582, 12.547], [10.859, 13.115, 1.022], [8.444, 1.643, 9.023], [9.128, 7.155, 4.599], [11.991, 7.995, 7.767], [6.578, 7.343, 13.204], [9.996, 1.694, 13.362], [10.058, 11.155, 8.495], [0.754, 0.044, 7.976], [8.699, 9.848, 4.031]]}}, "notes_on_the_results": {"why_null": "Values of r2scan_gap_ev and hse06_gap_ev that aren't known to be sound are left out."}, "run_times": ["the first learned potential's quench at 0.5 K/ps in LAMMPS, 4 melts to a run, 4 runs (400 atoms): 5,369 to 5,962 s each on 4 vCPUs (AMD EPYC).", "the second learned potential's quench at 0.5 K/ps in LAMMPS, 16 melts to a run: 4,657 s on 16 vCPUs (Intel Xeon).", "the second learned potential's quench of small cells in LAMMPS, 6 cells to a run: 161 s on 8 vCPUs (AMD EPYC).", "r²SCAN-D3 relaxation of the atoms in the DFT code, 6 cells to a run: 728 s on 16 vCPUs (AMD EPYC).", "HSE06 single point, 6 cells to a run: 197 s on 16 vCPUs (AMD EPYC).", "r²SCAN-D3 single point, 6 cells to a run: 77 s on 16 vCPUs (AMD EPYC)."]}